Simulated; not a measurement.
{"formula": "RbLuTe4", "space_group": "P4/nbm", "property": "orbital make-up of the electronic states", "method": {"name": "r²SCAN+rVV10, with Löwdin's projections of the states", "program": "our DFT code", "known_error": "In our tests on 61 crystals, our DFT code and VASP agreed within 0.05 eV on a centre and 1 point on a share nine times in ten, but another choice of orbitals often changes a share by 10 to 60% of itself, and typically moves a centre by 0.1 eV, or by 0.3 for an early metal's d and 0.7 for a metal's p."}, "notes": ["Our DFT code projects the states on free atoms' orbitals, made orthogonal by Löwdin's method, and our own script averages over energy, so counts and shares are approximate.", "A shell's centre is the mean energy of the middle 80% of its filled states, over all its element's atoms, and its marks are the means around their 10% and 90% points. Its count includes its share of the bonds, so a formally empty shell has one too.", "Energies are from the valence-band top, and states are counted down to −12 eV, or −17 for Rb 4p, Lu 5d, Te 5s and Te 5p. A shell may have gaps between its marks, so its centre is a mean and needn't be a level. Weight in a distant band can pull a mark far out, and the centre too.", "The shares of the highest filled and the lowest empty state are means over any states that are degenerate with them. Those within 0.3 eV can differ, since a flatter band nearby can outweigh that state.", "The rest of the states lies in shells that aren't named, such as most elements' outer s, or in no orbital, as between the atoms. Most metals' empty p shells aren't projected on, so their neighbours' counts and shares take in part of that weight.", "The d shell of Lu is wide enough to take in part of the neighbours' states, so its weight in the filled states can be too high.", "r²SCAN puts Lu's filled 4f levels too high, so their centre is too shallow.", "These states are calculated without spin–orbit coupling, which would split Lu 4f, Rb 4p and Te 5p."], "caution": "The crystal's structure or ground state is in some doubt; see the notes after the results.", "values": {"filled_shells": {"Rb 4p": {"electrons_per_atom": 6.0, "centre_eV": -12.12, "lower_mark_eV": -12.3, "upper_mark_eV": -12.0}, "Lu 5d": {"electrons_per_atom": 2.0, "centre_eV": null, "lower_mark_eV": null, "upper_mark_eV": -1.4}, "Lu 4f": {"electrons_per_atom": 14.0, "centre_eV": -5.87, "lower_mark_eV": -5.9, "upper_mark_eV": -5.8}, "Te 5s": {"electrons_per_atom": 1.8, "centre_eV": -11.68, "lower_mark_eV": -13.2, "upper_mark_eV": -9.1}, "Te 5p": {"electrons_per_atom": 4.4, "centre_eV": -3.23, "lower_mark_eV": -5.7, "upper_mark_eV": -1.5}}, "shares_within_0.3_eV_of_the_valence_band_top_percent": {"Te 5p": 84, "Lu 5d": 15, "the rest": 1}, "shares_within_0.3_eV_of_the_conduction_band_bottom_percent": {"Te 5p": 65, "Lu 5d": 19, "Te 5s": 7, "the rest": 9}, "shares_of_the_highest_filled_state_percent": {"Te 5p": 84, "Lu 5d": 15, "the rest": 1}, "shares_of_the_lowest_empty_state_percent": {"Te 5p": 62, "Lu 5d": 21, "Te 5s": 11, "the rest": 6}}, "structure": {"origin_choice": 2, "cell": {"a": 6.777, "c": 8.928}, "sites": [["Rb", "2a", 0.25, 0.25, 0], ["Lu", "2b", 0.25, 0.25, 0.5], ["Te", "8m", 0.1036, 0.8964, 0.3004]], "relaxed_in": "r²SCAN+rVV10", "starting_structure": "a guess, made by putting other elements into another crystal's structure, and relaxing or resizing it with learned potentials"}, "ground_state": {"method": "r²SCAN+rVV10", "program": "our DFT code", "energy_above_hull_meV_per_atom": 11, "magnetic_order": "none"}, "notes_on_the_results": {"notes": ["Part of Lu 5d lies far down, among the s bands, which pull its lower mark down to −11.5 eV, and can pull its centre too, which comes out at −3.92 eV, so neither is given as a value.", "The highest energy at which Rb 4p holds most of the states is −11.95 eV, and the next band begins 0.65 eV above that.", "The remaining notes are on the crystal's structure and ground state.", "In r²SCAN+rVV10, a gap as narrow as this crystal's is often half the real one, or less."]}, "run_times": {"this_property": ["Our DFT code, r²SCAN+rVV10 single point with density of states (12 atoms, 100 k-points, 448-point k-mesh for the density of states): 15 s on 16 vCPUs (AMD EPYC)."]}}